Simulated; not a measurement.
{"material": "amorphous Ge₃₃Te₆₇", "family": "chalcogenide glasses", "design": {"Ge": 33, "As": 0, "Sb": 0, "Si": 0, "Ga": 0, "chalcogens": {"Te": 100}}, "nominal_atomic_percent": {"Ge": 33, "Te": 67.0}, "method": "One small cell of this glass, which a learned potential quenched from the melt. r²SCAN-D3 in the DFT code relaxed the atoms without spin, in a cell whose volume the potential had set, and HSE06 was run on the result. A gap lies between a cell's highest filled and lowest empty levels at Γ. The gap without tail states leaves about four orbitals per hundred atoms out of each band. The formation energy is from the elements' crystals, with no correction. The quench is many orders of magnitude faster than any real melt's, and the glass has no hydrogen or pores, so a deposited film may be denser or lighter. This composition may crystallise or unmix when it is really melted. In tests r²SCAN-D3 lowered the potential's resting cells by 20 to 75 meV/atom, so the potential's structures are approximate.", "check_against_measurements": "None of these values has been checked against measurements.", "atoms_in_the_cell": {"Ge": 27, "Te": 54}, "shows_crystalline_order": false, "formation_energy_ev_per_atom": 0.046, "r2scan_gap_ev": 0.45, "r2scan_gap_without_tail_states_ev": 1.015, "hse06_gap_ev": 0.631, "hse06_gap_without_tail_states_ev": 1.329, "relaxation": {"converged": true, "steps": 16, "energy_change_ev": -2.897, "largest_force_left_ev_per_angstrom": 0.046}, "structure_from_the_learned_potential": {"cubic_cell_side_angstrom": 14.038, "positions_angstrom": {"Ge": [[11.691, 1.255, 9.323], [1.183, 2.994, 9.274], [9.67, 13.057, 11.438], [5.515, 5.593, 3.577], [9.988, 7.108, 0.48], [4.755, 4.218, 8.463], [2.221, 4.733, 2.662], [5.819, 2.498, 2.318], [11.523, 7.252, 10.937], [10.232, 12.181, 8.034], [4.44, 9.517, 12.784], [13.051, 2.105, 2.083], [6.219, 7.841, 6.338], [13.894, 1.384, 12.584], [4.314, 0.337, 8.778], [2.114, 0.424, 1.472], [12.18, 9.681, 5.436], [6.732, 7.094, 12.501], [11.943, 2.481, 5.838], [13.127, 6.243, 4.626], [3.832, 11.112, 6.791], [13.248, 7.108, 2.319], [4.898, 12.728, 4.068], [2.884, 12.849, 13.754], [13.947, 7.366, 8.467], [1.177, 13.212, 5.062], [8.255, 13.456, 1.564]], "Te": [[7.327, 1.55, 0.399], [6.382, 11.723, 2.17], [13.941, 1.314, 7.583], [3.718, 1.101, 3.494], [7.912, 5.525, 0.195], [8.373, 8.929, 7.328], [4.119, 2.219, 6.916], [4.276, 11.143, 10.716], [11.55, 8.599, 8.703], [9.419, 1.661, 11.43], [2.778, 11.014, 4.331], [7.228, 3.703, 4.187], [7.852, 6.989, 10.124], [4.666, 4.677, 1.195], [9.881, 0.705, 7.304], [1.477, 2.669, 0.252], [5.114, 13.201, 12.35], [11.632, 1.348, 13.914], [1.298, 9.491, 9.41], [10.583, 6.234, 5.21], [0.704, 12.856, 12.295], [3.39, 5.435, 5.021], [7.391, 1.894, 9.455], [1.68, 7.148, 1.632], [0.48, 9.343, 12.015], [12.033, 12.705, 10.251], [10.465, 2.327, 3.404], [13.904, 13.52, 2.527], [9.889, 5.228, 10.785], [4.138, 7.0, 12.151], [9.787, 13.699, 3.704], [6.756, 5.374, 7.145], [0.533, 8.062, 5.855], [6.965, 9.508, 13.455], [6.293, 8.078, 3.728], [4.131, 8.664, 7.661], [11.915, 5.395, 0.89], [9.325, 10.787, 5.534], [13.097, 12.012, 6.317], [10.56, 8.895, 12.683], [5.751, 3.641, 10.845], [9.708, 12.077, 13.875], [2.377, 5.296, 8.689], [13.952, 6.574, 11.696], [2.835, 1.585, 10.741], [12.322, 9.643, 2.516], [0.118, 3.866, 4.815], [8.095, 11.943, 9.743], [13.161, 3.471, 10.883], [9.688, 8.641, 2.599], [2.226, 12.744, 8.067], [2.959, 10.429, 0.713], [10.78, 4.422, 7.244], [6.041, 12.486, 6.452]]}}, "structure_relaxed_by_dft": {"cubic_cell_side_angstrom": 14.038, "positions_angstrom": {"Ge": [[11.721, 1.47, 9.427], [1.424, 3.042, 9.431], [9.579, 13.043, 11.451], [5.644, 5.59, 3.631], [10.031, 7.213, 0.427], [4.785, 4.189, 8.223], [2.29, 4.459, 3.076], [6.157, 2.329, 2.577], [11.519, 7.287, 10.887], [10.363, 11.858, 8.145], [4.383, 9.466, 12.835], [12.893, 2.105, 2.121], [5.856, 7.924, 6.063], [14.034, 1.502, 12.86], [4.564, 0.126, 8.764], [2.27, 0.357, 1.554], [12.22, 9.675, 5.217], [6.759, 7.118, 12.79], [11.842, 2.311, 5.738], [13.061, 6.298, 4.426], [3.59, 11.276, 6.984], [13.421, 6.989, 2.128], [4.927, 12.705, 4.165], [2.947, 12.832, 13.775], [13.801, 7.145, 8.181], [1.105, 13.44, 5.287], [8.001, 13.423, 1.418]], "Te": [[6.907, 1.403, 0.228], [6.276, 11.607, 2.167], [13.991, 1.6, 7.735], [3.823, 1.139, 3.596], [7.954, 5.633, 0.527], [7.926, 9.091, 7.349], [4.358, 2.037, 6.862], [4.155, 11.058, 10.772], [11.374, 8.359, 8.509], [9.045, 1.61, 11.291], [2.702, 11.188, 4.478], [7.206, 3.833, 4.889], [7.765, 6.387, 10.464], [4.98, 4.41, 1.383], [9.987, 0.559, 7.308], [1.71, 2.643, 0.436], [5.218, 13.015, 12.422], [11.686, 1.409, 13.871], [0.763, 9.617, 8.773], [10.53, 6.184, 4.987], [0.94, 13.181, 12.074], [3.532, 5.86, 5.048], [7.815, 1.591, 8.819], [1.784, 6.603, 1.363], [0.55, 9.551, 11.582], [12.052, 13.011, 10.501], [10.337, 2.364, 3.276], [0.016, 13.55, 2.564], [10.11, 5.083, 11.004], [4.202, 6.922, 12.246], [8.924, 0.008, 3.789], [6.943, 5.477, 7.179], [0.493, 8.095, 5.668], [6.932, 9.657, 13.39], [6.74, 7.94, 3.487], [3.456, 8.882, 8.093], [11.895, 5.434, 0.72], [9.195, 10.839, 5.682], [12.83, 12.18, 5.917], [10.425, 8.958, 12.536], [5.441, 3.595, 10.736], [9.719, 12.152, 13.976], [2.389, 5.28, 8.501], [14.016, 6.85, 11.682], [3.345, 1.732, 10.825], [12.623, 9.537, 2.256], [0.095, 4.022, 4.81], [8.169, 11.641, 9.823], [13.607, 3.536, 11.243], [9.915, 8.69, 2.603], [2.104, 13.037, 8.207], [2.701, 10.357, 0.632], [10.972, 4.457, 7.099], [5.983, 12.312, 6.607]]}}, "run_times": ["a learned potential's quench at 0.5 K/ps in LAMMPS, 4 melts to a run, 4 runs (400 atoms): 6,511 to 6,773 s each on 4 vCPUs (AMD EPYC, Intel Xeon).", "a learned potential's quench of 6 small cells in LAMMPS (79 atoms): 164 s on 4 vCPUs (AMD EPYC).", "r²SCAN-D3 relaxation, 6 runs (79 to 81 atoms): 181 to 381 s each on 16 vCPUs (AMD EPYC, Intel Xeon).", "r²SCAN-D3 single point, 6 runs (79 to 81 atoms): 9 to 18 s each on 16 vCPUs (AMD EPYC, Intel Xeon).", "HSE06 single point, 6 runs (79 to 81 atoms): 30 to 88 s each on 16 vCPUs (AMD EPYC, Intel Xeon)."]}